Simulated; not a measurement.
{"formula": "Y4Si7", "space_group": "Pmm2", "property": "orbital make-up of the electronic states", "method": {"name": "r²SCAN, with Löwdin's projections of the states", "program": "our DFT code", "known_error": "In our tests on 61 crystals, our DFT code and VASP agreed within 0.05 eV on a centre and 1 point on a share nine times in ten, but another choice of orbitals often changes a share by 10 to 60% of itself, and typically moves a centre by 0.1 eV, or by 0.3 for an early metal's d and 0.7 for a metal's p."}, "notes": ["Our DFT code projects the states on free atoms' orbitals, made orthogonal by Löwdin's method, and our own script averages over energy, so counts and shares are approximate.", "A shell's centre is the mean energy of the middle 80% of its filled states, over all its element's atoms, and its marks are the means around their 10% and 90% points. Its count includes its share of the bonds, so a formally empty shell has one too.", "Energies are from the Fermi level, and states are counted down to −17 eV. A shell may have gaps between its marks, so its centre is a mean and needn't be a level. Weight in a distant band can pull a mark far out, and the centre too.", "Densities of states are of both spins, and are converged to about 5%, except beside narrow peaks and in dips. Those at the Fermi level are averaged over about 0.1 eV, so beside a steep edge they take in its tail.", "The rest of the states lies in shells that aren't named, such as most elements' outer s, or in no orbital, as between the atoms. Most metals' empty p shells aren't projected on, so their neighbours' counts and shares take in part of that weight.", "The d shell of Y is wide enough to take in part of the neighbours' states, so its weight in the filled states and at the Fermi level can be too high."], "caution": "The crystal's structure or ground state is in some doubt; see the notes after the results.", "values": {"filled_shells": {"Y 4d": {"electrons_per_atom": 2.3, "centre_eV": -2.85, "lower_mark_eV": -8.4, "upper_mark_eV": -0.5}, "Si 3p": {"electrons_per_atom": 2.9, "centre_eV": -4.1, "lower_mark_eV": -8.5, "upper_mark_eV": -1.3}}, "states_at_the_fermi_level_per_eV_per_atom": 0.39, "mean_states_per_eV_per_atom_in_ranges_from_the_fermi_level": {"−1.5 to 0 eV": 0.34, "−0.3 to 0 eV": 0.32, "0 to 0.3 eV": 0.46, "0 to 1.5 eV": 0.51}, "shares_at_the_fermi_level_percent": {"Y 4d": 47, "Si 3p": 31, "the rest": 22}, "states_at_the_fermi_level_per_eV_per_atom_of_its_element": {"Y 4d": 0.49, "Si 3p": 0.19}}, "structure": {"cell": {"a": 3.987, "b": 4.088, "c": 13.568}, "sites": [["Y", "1a", 0, 0, 0], ["Y", "1b", 0, 0.5, 0.2508], ["Y", "1c", 0.5, 0, 0.7536], ["Y", "1d", 0.5, 0.5, 0.4988], ["Si", "1a", 0, 0, 0.4146], ["Si", "1a", 0, 0, 0.5854], ["Si", "1b", 0, 0.5, 0.6673], ["Si", "1b", 0, 0.5, 0.8397], ["Si", "1c", 0.5, 0, 0.1579], ["Si", "1c", 0.5, 0, 0.3263], ["Si", "1d", 0.5, 0.5, 0.9368]], "relaxed_in": "r²SCAN", "starting_structure": "a guess, made by putting other elements into another crystal's structure, and relaxing or resizing it with learned potentials"}, "ground_state": {"method": "r²SCAN", "program": "our DFT code", "energy_above_hull_meV_per_atom": 81, "magnetic_order": "none"}, "notes_on_the_results": {"notes": ["Within 1.5 eV of the Fermi level the density of states, per eV and atom and averaged over about 0.1 eV, is highest (0.59) at +1.20 eV. Within 1.5 eV of the Fermi level it is lowest (0.28) at −0.25 eV.", "The remaining notes are on the crystal's structure and ground state.", "Another structure of this formula, one built by analogy with a form of Tb₄Si₇, in space group C2/m, lies 12 meV per atom below the crystal."]}, "run_times": {"this_property": ["Our DFT code, r²SCAN single point with density of states (11 atoms, 243 k-points, 1,360-point k-mesh for the density of states): 23 s on 16 vCPUs (AMD EPYC)."]}}